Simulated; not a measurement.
{"formula": "La6PdCl11", "space_group": "C2/m", "property": "orbital make-up of the electronic states", "method": {"name": "r²SCAN+rVV10, with Löwdin's projections of the states", "program": "our DFT code", "known_error": "In our tests on 61 crystals, our DFT code and VASP agreed within 0.05 eV on a centre and 1 point on a share nine times in ten, but another choice of orbitals often changes a share by 10 to 60% of itself, and typically moves a centre by 0.1 eV, or by 0.3 for an early metal's d and 0.7 for a metal's p."}, "notes": ["Our DFT code projects the states on free atoms' orbitals, made orthogonal by Löwdin's method, and our own script averages over energy, so counts and shares are approximate.", "A shell's centre is the mean energy of the middle 80% of its filled states, over all its element's atoms, and its marks are the means around their 10% and 90% points. Its count includes its share of the bonds, so a formally empty shell has one too.", "Energies are from the valence-band top, and states are counted down to −12 eV, or −17 for La 5d and Cl 3p. A shell may have gaps between its marks, so its centre is a mean and needn't be a level. Weight in a distant band can pull a mark far out, and the centre too.", "The shares of the highest filled and the lowest empty state are means over any states that are degenerate with them. Those within 0.3 eV can differ, since a flatter band nearby can outweigh that state.", "The rest of the states lies in shells that aren't named, such as most elements' outer s, or in no orbital, as between the atoms. Most metals' empty p shells aren't projected on, so their neighbours' counts and shares take in part of that weight.", "The d shell of La is wide enough to take in part of the neighbours' states, so its weight in the filled states can be too high.", "The f shell of La is empty in the free atom, so its count is mixed in from other states, and its weight in the filled states depends much on the projection.", "r²SCAN puts the empty f levels of La too low, so their share of the lowest empty states can be too high.", "The remaining notes are on the crystal's structure and ground state.", "r²SCAN+rVV10 can choose the wrong magnetic order, or give one to a crystal that really has none."], "caution": "The crystal's structure or ground state is in some doubt; see the notes after the results.", "structure": {"cell": {"a": 10.411, "b": 12.876, "c": 7.5, "beta": 94.7}, "sites": [["La", "4i", 0.2015, 0, 0.245], ["La", "8j", 0.1384, 0.1564, 0.7672], ["Pd", "2a", 0, 0, 0], ["Cl", "2c", 0, 0, 0.5], ["Cl", "4i", 0.3119, 0, 0.6335], ["Cl", "8j", 0.1248, 0.2181, 0.3625], ["Cl", "8j", 0.1509, 0.356, 0.9455]], "relaxed_in": "r²SCAN+rVV10", "starting_structure": "a guess, made by putting other elements into another crystal's structure, and relaxing or resizing it with learned potentials"}, "values": {"filled_shells": {"La 5d": {"electrons_per_atom": 1.6, "centre_eV": -3.92, "lower_mark_eV": -7.3, "upper_mark_eV": -0.5}, "La 4f": {"electrons_per_atom": 0.2, "centre_eV": -3.62, "lower_mark_eV": -6.6, "upper_mark_eV": -0.1}, "Pd 4d": {"electrons_per_atom": 8.9, "centre_eV": -4.09, "lower_mark_eV": -4.4, "upper_mark_eV": -3.8}, "Cl 3p": {"electrons_per_atom": 5.4, "centre_eV": -6.17, "lower_mark_eV": -7.3, "upper_mark_eV": -5.3}}, "shares_within_0.3_eV_of_the_valence_band_top_percent": {"La 5d": 63, "La 4f": 19, "Cl 3p": 3, "Pd 4d": 1, "the rest": 14}, "shares_within_0.3_eV_of_the_conduction_band_bottom_percent": {"La 5d": 59, "La 4f": 27, "Pd 4d": 3, "Cl 3p": 2, "the rest": 8}, "shares_of_the_highest_filled_state_percent": {"La 5d": 67, "La 4f": 20, "Cl 3p": 3, "the rest": 11}, "shares_of_the_lowest_empty_state_percent": {"La 5d": 68, "La 4f": 16, "Pd 4d": 2, "Cl 3p": 2, "the rest": 13}, "other_spins_edge_below_the_valence_band_top_eV": 0.48, "other_spins_edge_above_the_conduction_band_bottom_eV": 0.14, "top_and_bottom_have_opposite_spins": true}, "ground_state": {"method": "r²SCAN+rVV10", "program": "our DFT code", "energy_above_hull_meV_per_atom": 5, "magnetic_order": "ferromagnetic", "kind_of_order_is_decided_in_this_method": false}, "notes_on_the_results": {"notes": ["The remaining notes are on the crystal's structure and ground state.", "The magnetic order is undecided, since a rougher run with opposed spins, which are slight within the atomic spheres, ended near or below parallel spins and wasn't followed up.", "In r²SCAN+rVV10, a gap as narrow as this crystal's is often half the real one, or less."]}, "run_times": {"this_property": ["Our DFT code, r²SCAN+rVV10 single point with density of states (18 atoms, 4×4×4 k-mesh, 392-point k-mesh for the density of states, spin-polarised): 4.5 min on 16 vCPUs (Intel Xeon)."]}}